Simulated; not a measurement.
{"property": "structure and energy of a dislocation's core", "host": "AlSb", "host_structure": "zinc-blende", "dislocation": "Lomer edge dislocation", "burgers_vector": "1/2⟨110⟩, 4.37 Å long", "line": "⟨110⟩", "glide_plane": "{001}", "form": "another bonding, which relaxed from the start '6/8 ring' (rings as seen along the line)", "series": "The Lomer edge dislocation by host and by form, and the dislocations of AlSb.", "cell": "A periodic cell of 280 atoms, 8.7 Å long along the line, has two straight dislocations of opposite sign. Each lies 16 Å from the nearest other, and the cell was strained to cancel its mean stress, except along the line. The two cores are chemically unlike, and can carry opposite charges, which shifts each one's electrostatic potential.", "method": "Plane-wave PAW DFT, at 0 K, with no vibrations or spin–orbit coupling. Every run has a cutoff of 330 eV (the middle of its fade, and below the program's default for many elements), with the DFT code's larger frozen core for Sb, and Gaussian smearing of 0.01 eV. r²SCAN relaxed the structures, at its own lattice. The values in HSE06 and a dielectric-dependent r²SCAN hybrid (9.7% exact exchange, which is 1/ε∞ in r²SCAN) are single points on those. Each supercell's energy follows the DFT code's search for lower electronic states, magnetic ones included. Forces are under 0.005 eV/Å on a 1×1×2 k-mesh that is shifted by a quarter step. The final energies and bands are on Γ-centred meshes, of 1×1×6 in r²SCAN, and 1×1×4 in HSE06 and the dielectric-dependent r²SCAN hybrid.", "search": "Classical potentials, fitted to other crystals of this sort or to this one, relaxed 2848 starts from elasticity, some after heating. DFT relaxed 3 of their low or well-known forms. The learned potential PET-MAD then relaxed 320 random leaps from the lowest, and DFT relaxed none of its other forms. Only neutral, stoichiometric cells of this period were tried.", "definition": "Energies are for each Å of one dislocation, as the mean of the two. The excess is over the same atoms in the perfect crystal, and depends on this cell. The core's energy is that less the array's anisotropic elastic energy, such that a lone dipole of width d along x has 2 E_core + 2 K ln(d/b). So it depends on the choice of b as the core's radius. The excess volume is the cell's over the crystal's for the same atoms, at the crystal's length along the line. Forms are compared by the core's energy, with r²SCAN's elastic energies in every method.", "known_errors": "This kind of calculation missed its check against measurements. Only 4 of 11 HSE06 level depths were within a factor of 1.5 (median error 61%), and those of partials in CdTe, ZnSe and GaN, which charge each other in these cells, were 680–850% too deep. r²SCAN matched 9 of 11 imaged forms, no better than guessing, missing AlN's edge and GaN's mixed core. Two spacings in CdTe were 1% and 11% too wide. Energies and bond lengths are unchecked. For the lowest forms of 12 partials and Lomer dislocations, a cell with 1.8 times the atoms changed the core's energy by 0.005 eV/Å (2%) on average, and the array's HSE06 gap by 0.05 eV (5%). Split and metallic cores can change several times as much. In 19 random cases, twice as many leaps from another seed found a lower form twice, by up to 0.015 eV/Å (4%), and once missed the first search's, by 0.07 eV/Å (12%). In 58 tests of r²SCAN, PBEsol and RPBE on small cells, these settings gave forces within 0.5% of those at 600 eV with the default cores.", "doubts": ["Some of these results are doubtful; see the notes after them."], "excess_energy_eV_per_ang": {"r²SCAN": 1.062, "HSE06": 1.066, "dielectric-dependent r²SCAN hybrid": 1.102}, "in_r²SCAN": {"core_energy_eV_per_ang": 0.432, "elastic_energy_eV_per_ang": 0.63, "prefactor_K_eV_per_ang": 0.443, "excess_volume_ang3_per_ang": 2.4, "crystal": {"lattice_ang": {"a": 6.18}, "stiffness_GPa": {"C11": 86, "C12": 40, "C44": 41}}}, "forms": {"energy_over_r²SCAN's_lowest_form_eV_per_ang": {"5/7 ring (rings as seen along the line)": {"r²SCAN": 0.0, "HSE06": 0.0, "dielectric-dependent r²SCAN hybrid": 0.0}, "another bonding, which relaxed from the start '6/8 ring' (rings as seen along the line)": {"r²SCAN": 0.217, "HSE06": 0.226, "dielectric-dependent r²SCAN hybrid": 0.233}}, "caution": "Some of these results are doubtful; see the notes after them.", "notes_on_the_results": {"caution": ["The forms' two cores ended from 22 to 27 Å apart along x. The elastic term makes up for that only roughly: one 60° core of Si differed by 0.06 eV/Å (18%) between 17 and 21 Å."]}}, "Kohn_Sham_levels": {"about": "In eV above the perfect crystal's valence edge, as the potential at the atoms farthest from the cores places it, and at the mesh's k-points. They include the shifts from the array's strain. Where has_gap is false, bands overlap or are partly filled. bands has up to four filled and four empty ones that reach into the gap (in a magnetic cell each is one spin's), each as its lowest and highest level, its filling, and at its end nearest mid-gap its shares within 2.3 bonds of the first core and the second core (where an even spread gives 0.11).", "r²SCAN": {"crystal's_gap": 1.52, "highest_filled_level": 0.23, "lowest_empty_level": 0.35, "has_gap": false, "sum_of_the_moments'_sizes_muB": 0.84}, "HSE06": {"crystal's_gap": 1.79, "highest_filled_level": 0.29, "lowest_empty_level": 0.41, "has_gap": false, "sum_of_the_moments'_sizes_muB": 1.25, "bands": [[-0.04, 0.21, 1.0, 0.11, 0.06], [0.01, 0.17, 1.0, 0.19, 0.16], [0.01, 0.41, 0.75, 0.36, 0.1], [0.04, 0.24, 1.0, 0.12, 0.21], [0.1, 0.5, 0.25, 0.15, 0.59], [0.52, 0.64, 0.0, 0.01, 0.7], [1.13, 1.66, 0.0, 0.77, 0.0], [1.13, 1.66, 0.0, 0.77, 0.0]]}, "dielectric-dependent r²SCAN hybrid": {"crystal's_gap": 1.92, "highest_filled_level": 0.29, "lowest_empty_level": 0.52, "has_gap": false, "sum_of_the_moments'_sizes_muB": 1.29}}, "structure_in_r²SCAN": {"about": "z is along the line, and y normal to {001}. The atoms nearest to a core are given as element, x, y and z in Å from its middle, and Löwdin charge in e (less the cell's mean). Atoms count as bonded within 1.2 times the crystal's bond, and like ones that share no unlike neighbour within 1.22 times their covalent radii's sum and 1.4 bonds (1.5 if both lack a neighbour).", "cell_ang": [[22.41, -21.76, -1.99], [21.26, 21.76, 2.18], [0.0, 0.0, 8.74]], "first core": {"period_ang": 4.37, "in_8.74_ang_of_line": {"rings_of_3_4_5_or_7_atoms": {"5": 2, "7": 2}, "atoms_without_their_four_usual_neighbours": {"Al bonded to 1 Al and 2 Sb": 2, "Al bonded to 1 Al and 3 Sb": 2, "Sb bonded to 3 Al": 2}}, "shortest_and_longest_bonds_ang": {"Al–Sb": [2.6, 2.88], "Al–Al": [2.7, 2.7]}, "least_and_greatest_bond_angle_deg": [89, 158], "least_and_greatest_Voronoi_volume_percent_over_the_crystal's": [-9.0, 17.5], "electron's_potential_energy_around_it_over_the_far_atoms'_eV": 0.05, "atoms": ["Sb -1.16 0.68 8.44 -0.17", "Sb -1.17 0.68 4.07 -0.17", "Al 1.87 1.70 5.63 0.14", "Al 1.87 1.70 1.26 0.14", "Al -2.03 1.94 1.90 0.03", "Al -2.03 1.94 6.27 0.03", "Al 2.87 -0.65 4.74 0.01", "Al 2.87 -0.65 0.37 0.01", "Al -2.99 -1.15 8.68 0.07", "Al -3.01 -1.15 4.31 0.07", "Sb 2.50 -2.33 6.87 -0.05", "Sb 2.50 -2.33 2.50 -0.05", "Sb 0.02 3.58 1.78 -0.02", "Sb 0.02 3.58 6.15 -0.02", "Sb -2.47 -2.68 6.51 -0.06", "Sb -2.47 -2.68 2.14 -0.06", "Al 0.11 -3.93 6.65 0.09", "Al 0.11 -3.93 2.29 0.09", "Al -0.15 5.06 8.36 0.05", "Al -0.15 5.06 3.99 0.05", "Sb 3.79 3.38 6.54 -0.10"]}, "second core": {"period_ang": 8.74, "in_8.74_ang_of_line": {"rings_of_3_4_5_or_7_atoms": {"5": 6, "7": 6}, "atoms_without_their_four_usual_neighbours": {"Al bonded to 1 Al and 3 Sb": 4, "Sb bonded to 1 Al and 2 Sb": 2, "Sb bonded to 3 Al and 1 Sb": 2}}, "shortest_and_longest_bonds_ang": {"Al–Sb": [2.58, 2.84], "Al–Al": [2.62, 2.8], "Sb–Sb": [2.84, 2.93]}, "least_and_greatest_bond_angle_deg": [88, 148], "least_and_greatest_Voronoi_volume_percent_over_the_crystal's": [-13.6, 15.5], "electron's_potential_energy_around_it_over_the_far_atoms'_eV": 0.05, "atoms": ["Sb -0.39 0.73 7.36 0.05", "Sb -0.39 0.73 1.55 0.05", "Al 0.49 -2.03 4.46 -0.04", "Al 0.67 -2.21 0.09 -0.02", "Al 2.23 0.92 6.73 0.02", "Al 2.22 0.92 2.19 0.02", "Sb 2.58 -0.42 4.46 -0.05", "Al -2.11 -1.83 0.07 0.00", "Al -2.12 -1.85 4.44 -0.05", "Sb 2.80 -0.60 0.09 -0.04", "Sb -1.86 3.07 6.68 0.00", "Sb -1.87 3.07 2.21 0.00", "Sb 1.19 -3.51 6.58 -0.05", "Sb 1.19 -3.51 2.34 -0.05", "Sb -4.15 -0.06 4.43 -0.04", "Sb -4.18 -0.08 0.06 -0.04", "Sb -2.74 -3.28 2.25 -0.06", "Sb -2.74 -3.29 6.62 -0.06", "Al -4.11 1.50 6.62 0.05", "Al -4.11 1.50 2.24 0.05", "Al -1.38 4.56 4.44 0.06", "Sb 3.82 3.01 6.65 -0.07", "Sb 3.82 3.01 2.25 -0.07", "Al -1.50 4.68 0.07 0.06"]}}, "notes_on_the_results": {"doubts": ["In r²SCAN this cell has little or no gap, so its energy and structure may depend on the few k-points along the line, and a hybrid's gap or moments there can be false.", "The DFT code warned of uneven_filling in the dielectric-dependent r²SCAN hybrid.", "So whatever happens over about 5 Å from a core may owe more to the cell than to a lone dislocation."]}, "run_times": ["r²SCAN relaxations of a clean dipole's atoms and cell, in the DFT code (280 atoms): 2,008 s on 16 vCPUs (AMD EPYC).", "r²SCAN band edges of a clean dipole, in the DFT code, 2 runs (280 atoms): 120 to 163 s each on 16 vCPUs (AMD EPYC).", "r²SCAN band edges of a clean dipole, in the DFT code (280 atoms): 76 s on one H200.", "r²SCAN single point of a clean dipole, with a search for lower electronic states, in the DFT code (280 atoms): 35 s on one H200.", "HSE06 single point of a clean dipole, with a search for lower electronic states, in the DFT code (280 atoms): 38 s on one H100.", "dielectric-dependent r²SCAN hybrid single point of a clean dipole, with a search for lower electronic states, in the DFT code (280 atoms): 53 s on one H100.", "a search for other forms of the cores, with the learned potential PET-MAD, 2 runs (280 atoms): 517 to 531 s each on 16 vCPUs (AMD EPYC).", "r²SCAN single point of the perfect supercell, with a search for lower electronic states, in the DFT code (280 atoms): 20 s on one H200.", "HSE06 single point of the perfect supercell, with a search for lower electronic states, in the DFT code (280 atoms): 27 s on one H200.", "dielectric-dependent r²SCAN hybrid single point of the perfect supercell, with a search for lower electronic states, in the DFT code (280 atoms): 38 s on one H200."]}